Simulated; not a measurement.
{"series": "Selective deposition: Ru(tmm)(CO)₃ [tricarbonyl(trimethylenemethane)ruthenium] on a layer of PhSH [benzenethiol] on each surface", "what_changes": "the surface", "about": "These values are gathered from the members' own records, and the series may have further members that aren't given here. A pair of members is compared in the methods that have both. The methods disagree on it if two put it in opposite orders, each by more than any stated margin, and it's otherwise too close to tell if one is within that margin. Signs are counted likewise. A percentage is null where the mean size is within the margin. Agreement between methods doesn't show that they're right.", "quantities": [{"quantity": "the whole precursor's adsorption energy on the full layer, in eV", "methods_and_checks": ["Plane-wave PAW DFT on slabs in the DFT code. Learned potentials proposed the structures, r²SCAN+rVV10 converged them, and any other method is a single point on those. Energies have no zero-point terms. Each member has the fastest of its searched reactions, by transition-state theory at 250 °C and 10 Pa, so the sort can change along the series. A product can fall back until its by-product leaves, or until a further step uses it up, which is assumed to take a second. An H atom that splits off an arriving molecule on a metal is assumed not to return. The layer is one packing in a small periodic cell, on an ideal slab, and a missing molecule repeats in every cell. A real layer has a range of gaps, and boundaries and dirt, and can spread aside to make room. A co-reactant can also change it, as by hydrolysing a silane's remaining ligands. So these numbers don't say whether a real film grows. No barrier in a layer has been checked against a measurement. Forty cases on layers were searched again, from another seed and with twice the effort. In r²SCAN+rVV10, 76 bound states moved by 0.06 eV on average (5% of the binding), and three were lower by 0.2 to 0.9 eV. 126 reactions' tops moved by 0.15 eV (13% of their mean distance from the gas's level): 12 were lower by 0.2 to 1.3 eV, and 14 higher by 0.2 to 1.0. So the fastest rate at 250 °C moved over a hundredfold on 17 of 75 faces. Both searches share their potentials and their rules for sites, and can miss the same path. These are calculated steps on ideal slabs, and no forecast of whether or where a film grows, even where the methods agree. A rule that we built on such steps called 22 of 50 published cases of selective deposition rightly (44%), where always saying “no selectivity” gets 25."], "members": [{"member": "bare Ru(0001)", "r²SCAN+rVV10": -0.63, "rev-vdW-DF2": -0.51, "optB88-vdW": -0.69}, {"member": "bare TiN(100)", "r²SCAN+rVV10": -0.53, "rev-vdW-DF2": -0.44, "optB88-vdW": -0.66}]}, {"quantity": "the energy of the fastest reaction's top on the full layer, from the reactants, in eV"}, {"quantity": "the whole precursor's adsorption energy on the layer with one molecule missing, in eV", "methods_and_checks": ["Plane-wave PAW DFT on slabs in the DFT code. Learned potentials proposed the structures, r²SCAN+rVV10 converged them, and any other method is a single point on those. Energies have no zero-point terms. Each member has the fastest of its searched reactions, by transition-state theory at 250 °C and 10 Pa, so the sort can change along the series. A product can fall back until its by-product leaves, or until a further step uses it up, which is assumed to take a second. An H atom that splits off an arriving molecule on a metal is assumed not to return. The layer is one packing in a small periodic cell, on an ideal slab, and a missing molecule repeats in every cell. A real layer has a range of gaps, and boundaries and dirt, and can spread aside to make room. A co-reactant can also change it, as by hydrolysing a silane's remaining ligands. So these numbers don't say whether a real film grows. No barrier in a layer has been checked against a measurement. Forty cases on layers were searched again, from another seed and with twice the effort. In r²SCAN+rVV10, 76 bound states moved by 0.06 eV on average (5% of the binding), and three were lower by 0.2 to 0.9 eV. 126 reactions' tops moved by 0.15 eV (13% of their mean distance from the gas's level): 12 were lower by 0.2 to 1.3 eV, and 14 higher by 0.2 to 1.0. So the fastest rate at 250 °C moved over a hundredfold on 17 of 75 faces. Both searches share their potentials and their rules for sites, and can miss the same path. These are calculated steps on ideal slabs, and no forecast of whether or where a film grows, even where the methods agree. A rule that we built on such steps called 22 of 50 published cases of selective deposition rightly (44%), where always saying “no selectivity” gets 25."], "members": [{"member": "bare Ru(0001)", "r²SCAN+rVV10": -3.71, "rev-vdW-DF2": -3.14, "optB88-vdW": -2.97}, {"member": "bare TiN(100)", "r²SCAN+rVV10": -1.04, "rev-vdW-DF2": -0.87, "optB88-vdW": -1.14}]}, {"quantity": "the energy of the fastest reaction's top on the layer with one molecule missing, from the reactants, in eV"}]}